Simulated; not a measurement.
{"reaction": "Rh(C2H4)2(acac) + AlH3 → RhH(C2H4)2 + AlH2(acac)", "what": "Exchange of ligands in the gas: acac on Rh changes places with H on the Al of AlH3.", "abbreviations": {"acac": "acetylacetonate, C5H7O2"}, "about": "One reaction of two uncharged molecules in the gas. The first is a precursor for atomic layer or chemical vapour deposition, a fragment of one or the product of its earlier exchanges, and the other a co-reactant, etchant, by-product or radical that it may meet. Such reactions run where doses overlap, and are only analogues of those on a surface. The reaction was listed by rule, so the same pair may react faster in another way, and its molecules may never have been made. Each is taken as a monomer, though some, such as BH3 and many of Al's, dimerise. Formulas show which atoms are joined, and no multiple bonds.", "method": {"program": "PySCF 2.15.1, in Gaussian basis sets with density fitting. Elements beyond Kr have scalar-relativistic core potentials, and lighter ones no relativity.", "search": "The learned potential OrbMol-v2 searched each molecule's shapes, conformers and spins. It sought the path from random guesses with the bonds half made, and by drawing the free molecules together, and followed each saddle down on both sides. Isomers of one complex are taken to interconvert freely.", "structures": "The lowest few forms of each molecule and the lowest path's saddles were relaxed in ωB97X-D3(BJ), in def2-TZVP with def2-SVP on C and H. So were that path's intermediates, and the reactants' complex and the deepest one where the potential binds them by over 34 kJ/mol, in one whole spin. That functional also gave the harmonic vibrations (by finite differences), the dipoles, the Mayer bond orders and the Hirshfeld charges, whose free atoms are spherical, spin-restricted Hartree–Fock ones.", "energies": "Single points on those structures in def2-TZVPD, with no counterpoise correction. ωB97M-V is the main method, and each molecule has the spin that is lowest in it. Open shells are unrestricted, and so is a singlet saddle, pair's complex or molecule with a partly filled d shell, where ωB97X-D3(BJ) finds that lower. Those states were tested for stability only in that functional, from which the others start. The d⁰ molecules of Cr, Ru and Os were tested too, unless a doubt says otherwise, but are taken as open shells only where all four functionals prefer that by 8 kJ/mol or more, since exact exchange favours it. Other singlet molecules are restricted and untested. r²SCAN has no exact exchange, and usually puts barriers too low. Spin–orbit coupling is left out, but for the levels of free O, OH and halogen atoms, which are from separate first-order PBE0 runs in our DFT code.", "thermal_terms": "Ideal gases at 1 bar, of rigid rotors with unscaled harmonic vibrations, each in one conformer. The entropy of modes under about 100 cm⁻¹ is damped by Grimme's formula. All the methods share these terms.", "rates": "Transition-state theory from the free reactants over each saddle, with Eckart's tunnelling. That is in series with their meeting, as hard spheres 5 Å across, and with the products' parting, by detailed balance with such a meeting (or for a single product, with its falling apart at kT/h). They're forward rates, in the limit of high pressure, with any complex in a steady state. An error of 10 kJ/mol changes one eightfold at 300 °C. The shared entropies' error can be tenfold too, and isn't in the spread."}, "known_errors": ["Against measurements on small molecules, ωB97M-V missed three of our five marks. Its reaction enthalpies are off by 7 kJ/mol on average (8%) in 27 cases with no transition metal, which passed, and by 20 (24%) in 14 with one, which missed. Its 16 rates of abstraction are off threefold on average, which passed. Its 12 other rates are off twentyfold, and their changes between like cases by 106%, which missed. The worst are its only two of transition metals: Ti(NMe2)4 with NH3 is ten million times too slow, for no known reason, and Fe(CO)4 with H2, which changes spin, 20,000 times too fast. Its 20 activation energies are off by 7 kJ/mol (42%), which missed. In that order CCSD(T), which lacks that Ti case, is off by 6%, 16%, elevenfold, eightfold and 21%. Four more cases have no calculated rate. Nearly all the rates are of silanes and germanes, and none is of Mo, W, Ru, Rh or Ir, nor of an exchange between centres, a silylation, an addition to an oxo or a transfer of O.", "In 47 random cases with a rate, most of them small, a separate search from other random starts gave one over ten times higher in 1 (2%), by 300,000 times, and over ten times lower in 2.", "DFT refines only the potential's lowest saddle for a stage, unless that fails. "], "molecules": {"Rh(C2H4)2(acac)": {"spin": "singlet", "reacting_bonds": ["Rh–O 2.05 Å, order 0.36; summed over that group's 2 donor atoms, 0.72"], "charges_e": ["Rh +0.36"], "dipole_D": 1.29, "symmetry_number": 2}, "AlH3": {"spin": "singlet", "reacting_bonds": ["Al–H 1.59 Å, order 0.95"], "charges_e": ["Al +0.49"], "dipole_D": 0.0, "symmetry_number": 6}, "RhH(C2H4)2": {"spin": "singlet", "reacting_bonds": ["Rh–H 1.50 Å, order 0.97"], "charges_e": ["Rh +0.31"], "dipole_D": 1.1, "symmetry_number": 1}, "AlH2(acac)": {"spin": "singlet", "reacting_bonds": ["Al–O 1.84 Å, order 0.69; summed over that group's 2 donor atoms, 1.38"], "charges_e": ["Al +0.41"], "dipole_D": 5.37, "symmetry_number": 2}}, "reaction_enthalpy_at_298_K_kJ_mol": {"ωB97M-V": -124.3, "PW6B95-D3(BJ)": -129.4, "PBE0-D3(BJ)": -131.1, "r²SCAN-D4": -125.9, "range": "6.8 kJ/mol, 5% of their mean size", "signs": "agree"}, "of_which_zero_point_kJ_mol": 3.5, "reaction_entropy_at_298_K_J_mol_K": 40.1, "ωB97M-V_reaction_free_energy_at_1_bar_kJ_mol": {"100 °C": -139.5, "200 °C": -143.8, "300 °C": -148.2, "400 °C": -152.6}, "paths": [{"whole_spin": "singlet", "tries": 116, "path": "The lowest found. A lower one may exist.", "stages": [{"no_barrier": "On the potential the free reactants can fall together into an intermediate with both the old and the new bonds with no barrier. ωB97X-D3(BJ) single points at 17 places on that approach, from +5 to -129 kJ/mol over those molecules in their lowest spins, show none over 4 kJ/mol, though one between two of them wouldn't show, and that functional and basis tend to bind more than ωB97M-V does."}, {"saddle_between": "an intermediate with both the old and the new bonds and the products' complex, by descents in DFT", "imaginary_mode_cm-1": "69i", "enthalpy_over_the_free_reactants_at_298_K_kJ_mol": {"ωB97M-V": -154.9, "PW6B95-D3(BJ)": -156.6, "PBE0-D3(BJ)": -158.8, "r²SCAN-D4": -156.1, "range": "3.9 kJ/mol, 2% of their mean size", "signs": "agree"}, "of_which_zero_point_kJ_mol": 13.5, "entropy_at_298_K_J_mol_K": -154.4, "parting": ["Rh–O 2.42 Å, order 0.20", "Al–H 1.77 Å, order 0.48"], "forming": ["Rh–H 1.67 Å, order 0.47", "Al–O 1.76 Å, order 0.88; summed over that group's 2 donor atoms, 0.94"], "other_bonds_between_the_two": ["Rh–Al 2.44 Å, order 0.48", "Rh–H 1.75 Å, order 0.36"], "charge_on_the_first_reactants_atoms_e": -0.05, "structure_Å": "Rh 0.00 0.00 0.00; C 0.96 1.61 1.11; H 1.81 1.15 1.61; H 0.22 2.09 1.77; C 1.02 1.95 -0.22; H 0.31 2.64 -0.67; H 1.93 1.76 -0.80; C -1.32 -0.03 1.65; H -1.71 -1.04 1.84; H -0.97 0.48 2.55; C -1.86 0.71 0.56; H -2.66 0.30 -0.05; H -1.87 1.81 0.61; C 1.02 -5.35 -0.83; H 1.32 -5.97 0.03; H -0.05 -5.52 -1.05; H 1.59 -5.66 -1.72; C 1.26 -3.89 -0.59; O 0.92 -3.13 -1.60; C 1.78 -3.44 0.60; H 1.96 -4.18 1.38; C 2.14 -2.07 0.87; C 2.59 -1.71 2.27; H 2.92 -2.59 2.85; H 3.40 -0.97 2.22; H 1.74 -1.25 2.79; O 2.11 -1.17 0.00; Al 0.13 -1.57 -1.86; H -0.60 -1.71 -3.25; H -0.81 -1.41 -0.36; H 0.59 0.08 -1.65"}], "lowest_complexes_found": [{"what": "the products' complex", "enthalpy_over_the_free_reactants_at_298_K_kJ_mol": {"ωB97M-V": -253.3, "PW6B95-D3(BJ)": -250.6, "PBE0-D3(BJ)": -261.0, "r²SCAN-D4": -261.8, "range": "11.2 kJ/mol, 4% of their mean size", "signs": "agree"}, "entropy_at_298_K_J_mol_K": -150.5, "parting": ["Rh–O 2.56 Å, order 0.06", "Al–H 3.41 Å, order 0.00"], "forming": ["Rh–H 1.50 Å, order 0.95", "Al–O 1.85 Å, order 0.68; summed over that group's 2 donor atoms, 1.35"], "other_bonds_between_the_two": ["Rh–Al 2.45 Å, order 0.50", "Rh–H 1.73 Å, order 0.42", "C–Al 2.72 Å, order 0.18"], "charge_on_the_first_reactants_atoms_e": -0.05}, {"what": "an intermediate with both the old and the new bonds", "enthalpy_over_the_free_reactants_at_298_K_kJ_mol": {"ωB97M-V": -154.7, "PW6B95-D3(BJ)": -154.1, "PBE0-D3(BJ)": -157.8, "r²SCAN-D4": -154.7, "range": "3.7 kJ/mol, 2% of their mean size", "signs": "agree"}, "entropy_at_298_K_J_mol_K": -134.9, "parting": ["Rh–O 2.35 Å, order 0.15", "Al–H 1.77 Å, order 0.47"], "forming": ["Rh–H 1.66 Å, order 0.47", "Al–O 1.75 Å, order 0.89"], "other_bonds_between_the_two": ["Rh–Al 2.41 Å, order 0.50", "Rh–H 1.78 Å, order 0.33"], "charge_on_the_first_reactants_atoms_e": -0.04}, {"what": "the reactants' complex", "enthalpy_over_the_free_reactants_at_298_K_kJ_mol": {"ωB97M-V": -76.1, "PW6B95-D3(BJ)": -72.4, "PBE0-D3(BJ)": -79.7, "r²SCAN-D4": -80.7, "range": "8.3 kJ/mol, 11% of their mean size", "signs": "agree"}, "entropy_at_298_K_J_mol_K": -152.5, "parting": ["Rh–O 2.15 Å, order 0.29; summed over that group's 2 donor atoms, 0.58", "Al–H 1.65 Å, order 0.69"], "forming": ["Rh–H 1.90 Å, order 0.27", "Al–O 3.21 Å, order 0.00"], "other_bonds_between_the_two": ["Rh–Al 3.20 Å, order 0.18", "C–Al 2.15 Å, order 0.51"], "charge_on_the_first_reactants_atoms_e": 0.24}]}], "rates": {"°C": [100, 200, 300, 400], "log10_rate_constant_cm3_per_molecule_and_s": {"ωB97M-V": [-9.4, -9.3, -9.3, -9.2], "PW6B95-D3(BJ)": [-9.4, -9.3, -9.3, -9.2], "PBE0-D3(BJ)": [-9.4, -9.3, -9.3, -9.2], "r²SCAN-D4": [-9.4, -9.3, -9.3, -9.2], "range": [0.0, 0.0, 0.0, 0.0]}, "ωB97M-V_log10_chance_per_collision": [0.0, 0.0, 0.0, 0.0], "ωB97M-V_limited_at_300_°C_by": "the reactants' meeting, so this is only a ceiling, and the need to line up can make the real rate far lower", "ωB97M-V_tunnelling_factor_at_the_highest_saddle": [1.0, 1.0, 1.0, 1.0]}, "doubts": ["Some of these results are doubtful; see the notes after them."], "notes_on_the_results": {"doubts": ["Its highest saddle lies below the free reactants in electronic energy, where transition-state theory overstates the rate."]}, "run_times": ["search over shapes, conformers and spins, with the learned potential OrbMol-v2 (27 atoms): 146 s on 16 vCPUs (AMD EPYC).", "ωB97X-D3(BJ) relaxations and vibrations, and single points in four functionals, in PySCF (27 atoms): 2,553 s on 16 vCPUs (Intel Xeon).", "search over shapes, conformers and spins, with the learned potential OrbMol-v2, 3 runs (4 to 17 atoms): 13 to 44 s each on 4 vCPUs (Intel Xeon).", "ωB97X-D3(BJ) relaxations and vibrations, and single points in four functionals, in PySCF (4 atoms): 15 s on 4 vCPUs (AMD EPYC).", "ωB97X-D3(BJ) relaxations and vibrations, and single points in four functionals, in PySCF, 2 runs (14 to 17 atoms): 393 to 460 s each on 8 vCPUs (AMD EPYC, Intel Xeon).", "search for a reaction's path, with the learned potential OrbMol-v2 (31 atoms): 1,751 s on 16 vCPUs (AMD EPYC).", "ωB97X-D3(BJ) single points along a path, in PySCF (31 atoms): 1,536 s on 16 vCPUs (AMD EPYC).", "ωB97X-D3(BJ) saddle search and vibrations, and single points in four functionals, in PySCF (31 atoms): 8,940 s on 16 vCPUs (AMD EPYC).", "ωB97X-D3(BJ) relaxation of a complex, its vibrations, and single points in four functionals, in PySCF, 3 runs (31 atoms): 4,031 to 4,817 s each on 16 vCPUs (AMD EPYC)."]}